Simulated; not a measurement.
{"material": "Fd-3m LaRh₂(110) on F-43m InAs(110)", "family": "metals on semiconductors and insulators", "design": {"substrate": "InAs", "film": "LaRh2", "fit": 1}, "method": "One abrupt interface between two stoichiometric slabs in vacuum, at 0 K, with the film strained to the substrate. Each crystal was relaxed beforehand in r²SCAN+rVV10 in VASP. The learned potential PET-MAD ranked its faces and endings, and with D3 chose the arrangement, and but for a ferromagnet set the film's thinning and inner displacements and each slab's far face, which DFT holds as they are. r²SCAN+rVV10 in our DFT code (PAW, 480 eV, dipole correction) relaxed up to 6 Å on each side of the interface, and the same atoms of each slab alone, for up to three pairs of endings. The values are those of the pair with the highest work of separation less what its two cuts cost in the potential. Band edges are those of the unstrained bulk crystals in HSE06, plus any spin–orbit shift from r²SCAN in VASP, lined up by the atoms' potentials in each slab's middle, and followed to the interface along any field there.", "check_against_measurements": {"summary": "The barriers were compared with published measurements on 249 pairs, whatever face was measured and with a pair's two barriers related by its measured gap, and were 0.45 eV off for electrons and 0.53 for holes (root mean square), with the largest misses on wide gaps. Their differences between two substrates under one metal beat predicting none, though for electrons only narrowly without the gaps of over 5 eV, but those between two metals on one substrate didn't: they were 0.44 eV off against 0.38, though 70% of those measured at 0.2 eV or more had the right sign. The works were compared with those of 62 pairs, mostly from liquid drops on ceramics or glass and then raised by 28% (the median by which the solid metals' calculated surface energies exceed their liquids' measured surface tensions), and were 0.76 J/m² too high on average, most of all on nitrides, SiC and diamond, and their differences were worse than predicting none (1.04 against 0.54 J/m²). The dipole is unchecked. Where two metals' barriers were calculated to differ by 0.65 eV or more, the measured difference was typically a third of that, so a ranking of metals is the calculation's, and may not hold in real contacts. The 25 electron barriers that were calculated at 0.6 eV or less, with 1.5 eV or more for holes, were 0.5 eV too low on average. About a fifth of the library was added after this comparison: most of its magnets, ordered alloys and semimetals, every crystal of over 24 atoms, and those with Pr, Nd or a noble gas. Eleven electron barriers with those metals, seven of them Cr's, were then 0.77 eV off, or 0.43 without Cr on BN, which was 2.2 eV too low. Three more were stopped unfinished.", "properties": {"electron barrier": {"bar": "missed, with an error in a change of substrate of 0.63 eV, against a bar of 0.40 and 1.31 for predicting no change", "least_change_taken_as_resolved": "0.65 eV"}, "hole barrier": {"bar": "missed, with an error in a change of substrate of 0.80 eV, against a bar of 0.40 and 1.71 for predicting no change", "least_change_taken_as_resolved": "0.8 eV"}}, "failed": {"a barrier's change between two metals on one substrate": "an error of 0.44 eV, against a bar of 0.40 and 0.38 for predicting no change", "work of separation": "an error in a change of 1.04 J/m², against a bar of 0.45 and 0.54 for predicting no change"}}, "known_limit": "Against measurements of liquid metals on crystals with a gap, this method's works of separation did worse than predicting no change. They are those of ideal, clean faces, and can be many times the measured ones, above all on diamond, SiC and nitrides. Where a line on other endings gives only their values, their warnings weren't printed. Such an ending may have a field, charge in its bands, next to no gap or rearranged atoms, as about half of those in a test of junctions did. Our DFT code often warns that a k-mesh, which is shifted off Γ, lacks the crystal's symmetry. For 107 bulk crystals with that warning, the HSE06 gaps were within 0.1 eV of VASP's. Its effect on the slabs is untested.", "warnings": ["Nothing tests whether the two crystals would react, or whether this interface could be grown. Other faces, endings or oxygen contents can give very different values."], "caution": "Some of these results are doubtful; see the notes after them.", "substrate": {"formula": "InAs", "space_group": "F-43m", "lattice_lengths_A": [6.088, 6.088, 6.088], "face": "(110)", "cells_in_the_ending": 1, "outer_planes_before_relaxing": "InAs, InAs at 2.2 Å", "hse06_gap_eV": 0.29, "spin_orbit_coupling_included": true, "bare_ionisation_energy_eV": 5.13, "bare_electron_affinity_eV": 4.84}, "film": {"formula": "LaRh2", "space_group": "Fd-3m", "lattice_lengths_A": [7.628, 7.628, 7.628], "face": "(110)", "cells_in_the_ending": 1, "outer_planes_before_relaxing": "Rh₂, La₂Rh₂ at 1.3 Å, Rh₂ at 2.7 Å", "bare_work_function_eV": 3.85}, "fit": "2 cells of LaRh₂(110) on 3 of InAs(110), with [001] along [1-1-2], in 78.6 Å² and 126 atoms; the film is strained by −2.3% and −2.3% in the plane and +2.4% along its normal", "values": {"electron_barrier_eV": -0.29, "hole_barrier_eV": 0.58, "work_of_separation_J_per_m2": 2.17, "shortest_distance_across_A": 2.35, "interface_dipole_eV": -0.69}, "standard_errors": {"work_of_separation_J_per_m2": 0.06, "electron_barrier_eV": 0.29, "hole_barrier_eV": 0.29, "interface_dipole_eV": 0.36, "shortest_distance_across_A": 0.02}, "definitions": {"electron_barrier_eV": "The substrate's conduction edge less the Fermi level.", "hole_barrier_eV": "The Fermi level less the substrate's valence edge.", "work_of_separation_J_per_m2": "The energy to part the interface into two relaxed slabs, with the film still strained.", "shortest_distance_across_A": "The shortest distance between an atom of the substrate and one of the film.", "interface_dipole_eV": "How far joining raises the film's levels against the substrate's, from where a common vacuum level puts them.", "standard_errors": "Rough allowances for tied endings, a field in a slab or charge in r²SCAN's bands. They aren't statistical, and leave out the method's own error."}, "search": ["the learned potential PET-MAD, with D3's dispersion, relaxed 32 placings of 3 pairs of endings, and has a work of separation of 2.16 J/m² for this one", "InAs ends, before relaxing and in one cell of its face, in InAs, InAs at 2.2 Å", "LaRh₂ ends, before relaxing and in one cell of its face, in Rh₂, La₂Rh₂ at 1.3 Å, Rh₂ at 2.7 Å"], "other_endings": ["in the same DFT with LaRh₂ ending in Rh, La₂Rh₂ at 1.3 Å, Rh₂ at 2.7 Å, which ranks 0.09 J/m² behind: electron barrier −0.30 eV, hole barrier 0.59 eV, dipole −1.40 eV and work of separation 2.05 J/m²", "in the same DFT with LaRh₂ ending in La₂Rh₂, Rh₂ at 1.3 Å, La₂Rh₂ at 2.7 Å, which ranks 0.27 J/m² behind: electron barrier −0.32 eV, hole barrier 0.61 eV, dipole −1.54 eV and work of separation 1.90 J/m²", "another pair of endings ties with the first, in this ranking or in the potential's alone, so its values could have come first"], "bonding": "shortest distance across 2.35 Å (Rh–As, the film's atom first); contacts within 1.17 times their covalent radii and 0.7 Å of both atoms' shortest: Rh–As 7.6 per nm² at 2.35–2.62 Å, Rh–In 11.4 per nm² at 2.70–3.06 Å, La–As 3.8 per nm² at 3.10–3.20 Å, La–In 2.5 per nm² at 3.34–3.35 Å", "structure": {"cell_A": [[4.305, 6.088, 0.0], [-8.609, 6.088, 0.0], [0.0, 0.0, 50.4]], "symbols": "In As In As In As In As In As In As In As In As In As In As In As In As In As In As In As In As In As In As In As In As In As In As In As In As In As In As In As In As In As In As In As In As In As La La Rh Rh Rh Rh La La Rh Rh Rh Rh La La Rh Rh Rh Rh La La Rh Rh Rh Rh La La Rh Rh Rh Rh La La Rh Rh Rh Rh La La Rh Rh Rh Rh La La Rh Rh Rh Rh La La Rh Rh Rh Rh La La Rh Rh Rh Rh", "substrate_atoms": 66, "positions_from_the_learned_potential_A": [[-4.3, 6.52, 7.99], [-2.15, 7.81, 7.25], [-2.14, 9.12, 9.56], [-4.3, 10.64, 9.69], [-4.3, 6.11, 11.84], [-2.15, 7.64, 11.78], [-2.15, 9.13, 13.96], [-4.3, 10.65, 13.96], [-4.3, 6.09, 16.11], [-2.15, 7.61, 16.11], [-2.15, 9.13, 18.26], [-4.3, 4.57, 18.26], [-4.3, 6.09, 20.41], [-2.15, 7.61, 20.41], [-2.15, 9.13, 22.57], [-4.3, 10.65, 22.57], [-4.28, 6.07, 24.74], [-2.14, 7.59, 24.66], [-1.98, 9.3, 26.61], [-4.24, 10.68, 26.75], [-4.12, 7.9, 29.22], [-1.43, 7.8, 28.76], [0.0, 0.43, 7.99], [-6.45, 7.81, 7.25], [-6.45, 9.12, 9.56], [0.01, 4.55, 9.69], [0.0, 0.02, 11.84], [-6.45, 7.64, 11.78], [-6.46, 9.13, 13.96], [0.0, 4.57, 13.96], [-4.3, 12.18, 16.11], [-6.46, 7.61, 16.11], [2.15, 3.04, 18.26], [-4.3, 10.65, 18.26], [0.0, 0.0, 20.41], [-6.46, 7.61, 20.41], [2.15, 3.04, 22.57], [0.0, 4.57, 22.57], [-0.0, 0.06, 24.65], [-6.43, 7.61, 24.76], [2.12, 3.19, 26.78], [-0.14, 4.49, 26.88], [-8.45, 5.98, 28.95], [2.12, 3.11, 29.6], [0.0, 6.52, 7.99], [-2.15, 1.72, 7.25], [-2.14, 3.03, 9.56], [-4.3, 4.55, 9.69], [0.0, 6.11, 11.84], [-2.15, 1.55, 11.78], [-2.15, 3.04, 13.96], [-4.3, 4.57, 13.96], [-0.0, 6.09, 16.11], [2.15, 7.61, 16.11], [-2.15, 3.04, 18.26], [-0.0, 4.57, 18.26], [0.0, 6.09, 20.41], [2.15, 7.61, 20.41], [-2.15, 3.04, 22.57], [-4.3, 4.57, 22.57], [-0.04, 6.03, 24.74], [2.1, 7.56, 24.71], [-2.29, 2.92, 26.88], [-4.21, 4.76, 27.01], [-0.51, 5.3, 29.41], [2.07, 7.59, 29.23], [-4.46, 4.52, 43.15], [-3.77, 10.08, 43.11], [-6.13, 8.98, 42.9], [-4.24, 7.1, 42.9], [-6.49, 6.69, 41.66], [-2.2, 8.2, 41.65], [-4.87, 9.02, 40.19], [-3.86, 5.89, 40.2], [-2.15, 10.49, 40.34], [-4.34, 11.97, 40.35], [-2.18, 8.24, 38.88], [-6.53, 6.66, 38.88], [-4.88, 4.42, 37.5], [-3.83, 10.47, 37.5], [-6.5, 8.97, 37.5], [-4.35, 7.44, 37.5], [-6.5, 6.69, 36.12], [-2.2, 8.21, 36.12], [-4.84, 8.92, 34.74], [-4.04, 5.61, 34.26], [-2.26, 10.47, 34.76], [-4.34, 12.04, 34.73], [-2.25, 8.14, 33.52], [-6.54, 6.73, 33.29], [-4.53, 4.72, 30.08], [-3.63, 10.5, 31.94], [-6.35, 9.12, 31.99], [-4.32, 7.41, 32.01], [-6.43, 6.82, 30.5], [-2.08, 8.5, 30.93], [-0.16, 1.48, 43.15], [0.54, 7.04, 43.11], [-1.83, 5.94, 42.9], [0.07, 4.06, 42.9], [-2.18, 3.64, 41.66], [2.11, 5.16, 41.65], [-0.57, 5.98, 40.19], [0.45, 2.84, 40.2], [2.15, 7.45, 40.34], [-0.03, 8.93, 40.35], [2.12, 5.2, 38.88], [-2.23, 3.62, 38.88], [-0.57, 1.38, 37.5], [0.48, 7.43, 37.5], [-2.2, 5.93, 37.5], [-0.05, 4.4, 37.5], [-2.2, 3.65, 36.12], [2.11, 5.17, 36.12], [-0.65, 5.93, 34.72], [0.51, 2.9, 34.74], [2.13, 7.47, 34.73], [-0.04, 8.9, 34.79], [2.16, 5.27, 33.33], [-2.14, 3.66, 33.37], [-0.38, 1.61, 31.78], [0.4, 7.64, 31.98], [-2.2, 5.94, 31.88], [0.01, 4.53, 32.04], [-2.19, 3.53, 30.66], [2.1, 5.38, 30.5]], "relaxed_positions_A": [[-4.3, 6.52, 7.99], [-2.15, 7.81, 7.25], [-2.14, 9.12, 9.56], [-4.3, 10.64, 9.69], [-4.3, 6.11, 11.84], [-2.15, 7.64, 11.78], [-2.15, 9.13, 13.96], [-4.3, 10.65, 13.96], [-4.3, 6.09, 16.11], [-2.15, 7.61, 16.11], [-2.15, 9.13, 18.26], [-4.3, 4.57, 18.26], [-4.3, 6.09, 20.41], [-2.15, 7.61, 20.41], [-2.15, 9.13, 22.57], [-4.3, 10.65, 22.57], [-4.27, 6.03, 24.77], [-2.15, 7.59, 24.65], [-1.98, 9.28, 26.63], [-4.24, 10.68, 26.76], [-4.29, 8.03, 29.32], [-1.71, 7.66, 28.72], [0.0, 0.43, 7.99], [-6.45, 7.81, 7.25], [-6.45, 9.12, 9.56], [0.01, 4.55, 9.69], [0.0, 0.02, 11.84], [-6.45, 7.64, 11.78], [-6.46, 9.13, 13.96], [0.0, 4.57, 13.96], [-4.3, 12.18, 16.11], [-6.46, 7.61, 16.11], [2.15, 3.04, 18.26], [-4.3, 10.65, 18.26], [0.0, 0.0, 20.41], [-6.46, 7.61, 20.41], [2.15, 3.04, 22.57], [0.0, 4.57, 22.57], [0.01, 0.06, 24.66], [-6.41, 7.6, 24.75], [2.12, 3.23, 26.75], [-0.16, 4.49, 26.89], [-8.45, 5.94, 29.02], [1.89, 3.06, 29.61], [0.0, 6.52, 7.99], [-2.15, 1.72, 7.25], [-2.14, 3.03, 9.56], [-4.3, 4.55, 9.69], [0.0, 6.11, 11.84], [-2.15, 1.55, 11.78], [-2.15, 3.04, 13.96], [-4.3, 4.57, 13.96], [0.0, 6.09, 16.11], [2.15, 7.61, 16.11], [-2.15, 3.04, 18.26], [0.0, 4.57, 18.26], [0.0, 6.09, 20.41], [2.15, 7.61, 20.41], [-2.15, 3.04, 22.57], [-4.3, 4.57, 22.57], [-0.05, 6.04, 24.75], [2.1, 7.56, 24.69], [-2.29, 2.87, 26.91], [-4.21, 4.72, 27.04], [-0.45, 5.3, 29.45], [2.04, 7.58, 29.24], [-4.43, 4.56, 43.17], [-3.74, 10.12, 43.13], [-6.1, 9.02, 42.92], [-4.21, 7.14, 42.92], [-6.46, 6.72, 41.68], [-2.17, 8.24, 41.67], [-4.84, 9.06, 40.21], [-3.83, 5.92, 40.22], [-2.12, 10.53, 40.36], [-4.3, 12.01, 40.37], [-2.15, 8.28, 38.9], [-6.5, 6.7, 38.9], [-4.84, 4.46, 37.52], [-3.8, 10.51, 37.52], [-6.47, 9.01, 37.52], [-4.32, 7.48, 37.52], [-6.47, 6.73, 36.14], [-2.17, 8.25, 36.14], [-4.82, 8.98, 34.79], [-3.95, 5.71, 34.4], [-2.2, 10.51, 34.77], [-4.33, 12.06, 34.75], [-2.22, 8.14, 33.54], [-6.49, 6.8, 33.37], [-4.48, 4.78, 30.13], [-3.58, 10.51, 32.01], [-6.35, 9.11, 31.96], [-4.29, 7.5, 32.06], [-6.41, 6.74, 30.59], [-2.08, 8.49, 30.88], [-0.13, 1.51, 43.17], [0.57, 7.08, 43.13], [-1.8, 5.98, 42.92], [0.1, 4.1, 42.92], [-2.15, 3.68, 41.68], [2.14, 5.19, 41.67], [-0.54, 6.02, 40.21], [0.48, 2.88, 40.22], [2.18, 7.49, 40.36], [0.0, 8.96, 40.37], [2.15, 5.24, 38.9], [-2.2, 3.66, 38.9], [-0.54, 1.42, 37.52], [0.51, 7.47, 37.52], [-2.17, 5.97, 37.52], [-0.01, 4.44, 37.52], [-2.17, 3.68, 36.14], [2.14, 5.2, 36.14], [-0.58, 5.97, 34.75], [0.51, 2.9, 34.76], [2.16, 7.49, 34.73], [-0.02, 8.96, 34.79], [2.18, 5.24, 33.38], [-2.14, 3.74, 33.4], [-0.4, 1.6, 31.81], [0.39, 7.65, 31.99], [-2.14, 5.98, 31.9], [0.03, 4.49, 32.04], [-2.2, 3.56, 30.68], [2.13, 5.38, 30.57]], "largest_force_eV_per_A": 0.045}, "notes_on_the_results": {"warnings": ["r²SCAN all but closes InAs's gap, so its edges are less sure.", "The Fermi level has reached r²SCAN's own conduction band, whose carriers hold it back, so the barriers are less sure. The edges are read just behind the relaxed atoms.", "A negative barrier's size isn't reliable, since the edges were corrected after the charge had settled, and the k-mesh misses the band's extremum. It means that there is little or no barrier, and that the other is about the gap.", "The interface has rearranged, moving an atom of In in InAs by 2.0 Å and an atom of La in LaRh₂ by 1.9 Å. The work includes that, and another search could end elsewhere."]}, "run_times": ["structure search with the learned potential PET-MAD and D3 (126 atoms): 190 s on 16 vCPUs (Intel Xeon).", "r²SCAN+rVV10 potentials and edges of a bulk crystal in our DFT code (2 atoms): 4 s on 16 vCPUs (AMD EPYC).", "HSE06 band edges of a bulk crystal in our DFT code (2 atoms): 6 s on 16 vCPUs (AMD EPYC).", "r²SCAN+rVV10 relaxation of a slab in our DFT code, 7 runs (60 to 126 atoms): 52 to 345 s each on 16 vCPUs (AMD EPYC, Intel Xeon).", "r²SCAN+rVV10 single point of a slab in our DFT code, 3 runs (126 atoms): 223 to 487 s each on 60 vCPUs (AMD EPYC).", "r²SCAN+rVV10 single point of a slab in our DFT code, 4 runs (60 to 66 atoms): 94 to 126 s each on 16 vCPUs (AMD EPYC, Intel Xeon)."]}